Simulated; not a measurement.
{"material": "R-3m Ba₃V₂O₈(01-12) on Pnma CaSnO₃(001)", "family": "junctions of semiconductors and insulators", "design": {"substrate": "CaSnO3", "film": "Ba3V2O8", "fit": 1}, "method": "One abrupt interface between two stoichiometric slabs in vacuum, at 0 K, with the film strained to the substrate. Indices are on the axes of each space group's standard setting. Each crystal was relaxed beforehand in r²SCAN+rVV10 in VASP. The learned potential PET-MAD ranked its faces and endings, and with D3 chose the arrangement, and but for magnetic metals and some other magnets set the film's thinning and inner displacements and each slab's far face, which DFT holds as they are. r²SCAN+rVV10 in our DFT code (PAW, 480 eV, dipole correction) relaxed up to 6 Å on each side of the interface, and the same atoms of each slab alone, for up to three pairs of endings. The values are those of the pair with the highest work of separation less the cost of its two cuts, which is the potential's less what the bare slabs gain in DFT. Band edges are those of the unstrained bulk crystals in HSE06, plus any spin–orbit shift from r²SCAN in VASP, lined up by the atoms' potentials in each slab's middle, and followed to the interface along any field there.", "check_against_measurements": {"summary": "The valence offsets were compared with published measurements on 103 pairs, whatever face was measured, and the conduction offsets on 40, many of them derived from measured gaps. They were 0.91 and 0.93 eV off (root mean square). Half of the valence offsets were within 0.38 eV, but 19 missed by over 1 eV, and the worst by 3.9 eV. Sorted afterwards, those with a face that is said to be made neutral by a partly filled plane, or with a warning of a field, did no better than predicting no change, and those with a gap of over 6 eV were about 1.2 eV off. The work and the dipole are unchecked. About a fifth of the library was added after this comparison: most of its magnets, ordered alloys and semimetals, every crystal of over 24 atoms, and those with Pr, Nd or a noble gas.", "properties": {"valence offset": {"bar": "missed, with a mean error in a change of 0.92 eV, against a bar of 0.35 and 1.76 for predicting no change", "least_change_taken_as_resolved": "0.95 eV"}, "conduction offset": {"bar": "missed, with a mean error in a change of 0.70 eV, against a bar of 0.35 and 1.42 for predicting no change", "least_change_taken_as_resolved": "0.95 eV"}}}, "known_limit": "Our DFT code often warns that a k-mesh, which is shifted off Γ, lacks the crystal's symmetry. For 107 bulk crystals with that warning, the HSE06 gaps were within 0.1 eV of VASP's. Its effect on the slabs is untested.", "warnings": ["Nothing tests how far the two crystals would react in time, or whether this interface could be grown. Other faces, endings or oxygen contents can give very different values."], "substrate": {"formula": "CaSnO3", "space_group": "Pnma", "lattice_lengths_A": [5.683, 7.885, 5.51], "face": "(001)", "cells_in_the_ending": 1, "outer_planes_before_relaxing": "O₂, O at 0.5 Å, Ca₂Sn₂ at 1.1 Å, O at 1.7 Å", "on_the_relaxed_bare_face": "each element's outermost atom lies at a depth of 0.0 Å for O, 0.5 Å for Ca and 0.9 Å for Sn", "hse06_gap_eV": 4.21, "r2scan_rvv10_gap_without_spin_orbit_coupling_eV": 3.25, "spin_orbit_coupling_included": true, "bare_ionisation_energy_eV": 7.59, "bare_electron_affinity_eV": 3.38}, "film": {"formula": "Ba3V2O8", "space_group": "R-3m", "lattice_lengths_A": [5.751, 5.751, 21.286], "face": "(01-12)", "cells_in_the_ending": 1, "outer_planes_before_relaxing": "BaO, O at 0.5 Å, V at 1.2 Å, BaO₄ at 2.1 Å", "on_the_relaxed_bare_face": "each element's outermost atom lies at a depth of 0.0 Å for O, 0.5 Å for Ba and 1.3 Å for V", "note": "The lattice lengths are the unstrained crystal's, and the bare levels the strained film's.", "hse06_gap_eV": 5.34, "r2scan_rvv10_gap_without_spin_orbit_coupling_eV": 4.16, "spin_orbit_coupling_included": true, "bare_ionisation_energy_eV": 6.79, "bare_electron_affinity_eV": 1.45}, "fit": "1 cell of Ba₃V₂O₈(01-12) on 1 of CaSnO₃(001), with [2-1-10] along [100], in 44.8 Å² and 122 atoms; the film is strained by +0.7% and −1.2% in the plane and +0.3% along its normal", "values": {"valence_offset_eV": -0.36, "conduction_offset_eV": 0.78, "work_of_separation_J_per_m2": 1.25, "shortest_distance_across_A": 2.36, "interface_dipole_eV": -1.15, "alignment": "straddling (type I), with the lower conduction edge in CaSnO₃ and the higher valence edge in CaSnO₃"}, "standard_errors": {}, "definitions": {"valence_offset_eV": "The film's valence edge less the substrate's.", "conduction_offset_eV": "The film's conduction edge less the substrate's.", "work_of_separation_J_per_m2": "The energy to part the interface into two relaxed slabs, with the film still strained.", "shortest_distance_across_A": "The shortest distance between an atom of the substrate and one of the film.", "interface_dipole_eV": "How far joining raises the film's levels against the substrate's, from where a common vacuum level puts them."}, "search": ["the learned potential PET-MAD, with D3's dispersion, relaxed 32 placings, and has a work of separation of 1.29 J/m² for this one", "CaSnO₃ ends, before relaxing and in one cell of its face, in O₂, O at 0.5 Å, Ca₂Sn₂ at 1.1 Å, O at 1.7 Å", "Ba₃V₂O₈ ends, before relaxing and in one cell of its face, in BaO, O at 0.5 Å, V at 1.2 Å, BaO₄ at 2.1 Å"], "other_endings": [], "bonding": "shortest distance across 2.36 Å (O–Sn, the film's atom first); contacts within 1.17 times their covalent radii and 0.7 Å of both atoms' shortest: O–Sn 2.2 per nm² at 2.36 Å, O–Ca 4.5 per nm² at 2.39–2.47 Å, Ba–O 4.5 per nm² at 2.59–2.62 Å", "structure": {"cell_A": [[5.683, 0.0, 0.0], [0.0, 7.885, 0.0], [0.0, 0.0, 51.2]], "symbols": "O O O Ca Sn Sn Ca O O O O O O Ca Sn Sn Ca O O O O O O Ca Sn Sn Ca O O O O O O Ca Sn Sn Ca O O O O O O Ca Sn Sn Ca O O O O O O Ca Sn Sn Ca O O O O O O Ca Sn Sn Ca O O O O Ba O V O O Ba O O V O Ba O O Ba O V O O Ba O O V O Ba O O Ba O V O O Ba O O V O Ba O O Ba O V O O Ba O O V O Ba O", "substrate_atoms": 70, "positions_from_the_learned_potential_A": [[1.86, 3.87, 6.86], [1.86, 0.08, 6.86], [5.35, 5.91, 7.08], [2.93, 1.97, 7.61], [0.15, 7.81, 7.81], [0.15, 4.02, 7.81], [2.97, 5.92, 7.34], [5.31, 1.97, 7.87], [4.0, 4.3, 8.79], [4.0, 7.53, 8.79], [1.01, 4.28, 9.6], [1.01, 7.54, 9.6], [2.57, 1.97, 9.88], [5.34, 5.91, 10.49], [2.83, 7.88, 10.48], [2.83, 3.94, 10.48], [0.27, 1.97, 10.57], [3.05, 5.91, 11.05], [4.5, 3.5, 11.6], [4.5, 0.44, 11.6], [1.7, 3.52, 12.17], [1.7, 0.43, 12.17], [0.22, 5.91, 12.69], [3.15, 1.97, 13.18], [0.0, 0.0, 13.26], [0.0, 3.94, 13.26], [2.54, 5.91, 13.34], [5.47, 1.97, 13.83], [3.98, 4.37, 14.35], [3.98, 7.46, 14.35], [1.14, 4.37, 14.93], [1.14, 7.46, 14.93], [2.62, 1.97, 15.44], [5.38, 5.91, 15.94], [2.84, 0.0, 16.01], [2.84, 3.94, 16.01], [0.31, 1.97, 16.09], [3.06, 5.91, 16.58], [4.54, 3.52, 17.1], [4.54, 0.43, 17.1], [1.7, 3.52, 17.68], [1.7, 0.43, 17.68], [0.22, 5.91, 18.2], [3.15, 1.97, 18.69], [0.0, 0.0, 18.77], [0.0, 3.94, 18.77], [2.54, 5.91, 18.85], [5.47, 1.97, 19.34], [3.98, 4.37, 19.86], [3.98, 7.46, 19.86], [1.17, 4.38, 20.43], [1.17, 7.48, 20.45], [2.62, 1.96, 20.96], [5.4, 5.93, 21.46], [2.88, 0.01, 21.56], [2.84, 3.92, 21.54], [0.34, 1.9, 21.52], [3.08, 5.9, 22.1], [4.65, 3.53, 22.37], [4.69, 0.31, 22.48], [1.74, 3.56, 23.28], [1.77, 0.35, 23.29], [0.25, 5.86, 23.89], [2.7, 1.97, 24.84], [5.65, 0.06, 24.27], [5.53, 3.84, 24.11], [2.6, 6.0, 24.31], [0.17, 2.01, 24.92], [3.92, 4.16, 25.25], [3.97, 7.73, 25.28], [4.59, 3.79, 44.34], [1.76, 4.5, 43.78], [4.59, 1.1, 43.52], [4.59, 2.69, 43.05], [0.37, 6.14, 42.25], [3.14, 6.14, 42.24], [1.76, 0.58, 42.01], [3.16, 2.96, 42.08], [0.35, 2.95, 42.09], [4.6, 6.35, 41.36], [4.59, 0.0, 40.62], [1.76, 4.58, 40.25], [4.6, 5.16, 40.12], [1.75, 1.81, 39.66], [4.6, 2.39, 39.52], [1.76, 6.95, 39.16], [1.76, 0.6, 38.44], [3.15, 4.04, 37.78], [0.36, 4.04, 37.78], [4.6, 6.35, 37.62], [0.36, 0.78, 37.46], [3.15, 0.78, 37.45], [1.76, 4.22, 36.79], [1.75, 5.75, 36.07], [4.6, 2.45, 35.76], [1.76, 3.04, 35.56], [4.6, 7.55, 35.15], [1.76, 0.25, 34.95], [4.6, 4.83, 34.65], [4.6, 6.36, 33.92], [0.31, 1.92, 33.25], [3.2, 1.92, 33.26], [1.76, 4.23, 33.09], [3.2, 6.54, 32.93], [0.31, 6.54, 32.93], [4.6, 2.1, 32.27], [4.63, 3.66, 31.62], [1.75, 0.33, 31.2], [4.59, 0.91, 31.01], [1.75, 5.48, 30.66], [4.6, 6.0, 30.49], [1.92, 2.72, 30.26], [1.8, 4.23, 29.48], [3.14, 7.52, 28.45], [0.47, 0.03, 28.6], [4.5, 2.15, 28.54], [0.34, 4.34, 28.6], [3.21, 4.48, 28.57], [1.8, 0.18, 27.54], [2.15, 1.78, 27.16], [4.74, 5.94, 26.99], [1.32, 7.22, 26.06]], "relaxed_positions_A": [[1.86, 3.87, 6.86], [1.86, 0.08, 6.86], [5.35, 5.91, 7.08], [2.93, 1.97, 7.61], [0.15, 7.81, 7.81], [0.15, 4.02, 7.81], [2.97, 5.92, 7.34], [5.31, 1.97, 7.87], [4.0, 4.3, 8.79], [4.0, 7.53, 8.79], [1.01, 4.28, 9.6], [1.01, 7.54, 9.6], [2.57, 1.97, 9.88], [5.34, 5.91, 10.49], [2.83, 7.88, 10.48], [2.83, 3.94, 10.48], [0.27, 1.97, 10.57], [3.05, 5.91, 11.05], [4.5, 3.5, 11.6], [4.5, 0.44, 11.6], [1.7, 3.52, 12.17], [1.7, 0.43, 12.17], [0.22, 5.91, 12.69], [3.15, 1.97, 13.18], [0.0, 0.0, 13.26], [0.0, 3.94, 13.26], [2.54, 5.91, 13.34], [5.47, 1.97, 13.83], [3.98, 4.37, 14.35], [3.98, 7.46, 14.35], [1.14, 4.37, 14.93], [1.14, 7.46, 14.93], [2.62, 1.97, 15.44], [5.38, 5.91, 15.94], [2.84, 0.0, 16.01], [2.84, 3.94, 16.01], [0.31, 1.97, 16.09], [3.06, 5.91, 16.58], [4.54, 3.52, 17.1], [4.54, 0.43, 17.1], [1.7, 3.52, 17.68], [1.7, 0.43, 17.68], [0.22, 5.91, 18.2], [3.15, 1.97, 18.69], [0.0, 0.0, 18.77], [0.0, 3.94, 18.77], [2.54, 5.91, 18.85], [5.47, 1.97, 19.34], [3.98, 4.37, 19.86], [3.98, 7.46, 19.86], [1.17, 4.38, 20.43], [1.17, 7.47, 20.44], [2.62, 1.96, 20.96], [5.4, 5.92, 21.45], [2.88, 0.01, 21.55], [2.84, 3.93, 21.54], [0.35, 1.9, 21.53], [3.08, 5.9, 22.1], [4.65, 3.53, 22.37], [4.69, 0.3, 22.48], [1.73, 3.56, 23.27], [1.76, 0.34, 23.28], [0.25, 5.86, 23.89], [2.7, 1.96, 24.85], [5.65, 0.05, 24.27], [5.53, 3.84, 24.11], [2.59, 6.02, 24.31], [0.17, 2.01, 24.9], [3.92, 4.16, 25.24], [3.97, 7.73, 25.28], [4.58, 3.79, 44.34], [1.75, 4.5, 43.78], [4.58, 1.09, 43.52], [4.59, 2.68, 43.04], [0.36, 6.14, 42.25], [3.14, 6.13, 42.24], [1.76, 0.58, 42.01], [3.16, 2.95, 42.07], [0.35, 2.95, 42.09], [4.59, 6.35, 41.36], [4.59, -0.0, 40.61], [1.75, 4.58, 40.25], [4.59, 5.16, 40.12], [1.75, 1.81, 39.66], [4.6, 2.39, 39.52], [1.75, 6.95, 39.16], [1.75, 0.59, 38.44], [3.15, 4.04, 37.78], [0.36, 4.04, 37.78], [4.59, 6.35, 37.62], [0.36, 0.77, 37.46], [3.14, 0.77, 37.45], [1.75, 4.22, 36.79], [1.75, 5.75, 36.06], [4.59, 2.44, 35.76], [1.75, 3.04, 35.56], [4.59, 7.54, 35.15], [1.75, 0.25, 34.95], [4.59, 4.83, 34.65], [4.59, 6.36, 33.92], [0.3, 1.92, 33.25], [3.2, 1.91, 33.25], [1.75, 4.22, 33.09], [3.2, 6.53, 32.93], [0.3, 6.53, 32.93], [4.59, 2.09, 32.27], [4.62, 3.65, 31.6], [1.74, 0.32, 31.2], [4.58, 0.9, 31.02], [1.74, 5.49, 30.65], [4.6, 6.0, 30.49], [1.9, 2.73, 30.26], [1.8, 4.23, 29.48], [3.15, 7.52, 28.45], [0.47, 0.02, 28.61], [4.51, 2.15, 28.58], [0.35, 4.35, 28.57], [3.22, 4.48, 28.58], [1.8, 0.18, 27.54], [2.15, 1.78, 27.17], [4.75, 5.94, 26.98], [1.33, 7.22, 26.06]], "largest_force_eV_per_A": 0.046}, "run_times": ["structure search with the learned potential PET-MAD and D3 (122 atoms): 383 s on 16 vCPUs (AMD EPYC).", "r²SCAN+rVV10 potentials and edges of a bulk crystal in our DFT code, 2 runs (13 to 20 atoms): 6 s each on 16 vCPUs (AMD EPYC).", "HSE06 band edges of a bulk crystal in our DFT code (20 atoms): 8 s on 60 vCPUs (AMD EPYC).", "HSE06 band edges of a bulk crystal in our DFT code (13 atoms): 21 s on 16 vCPUs (AMD EPYC).", "r²SCAN+rVV10 relaxation of a slab in our DFT code, 3 runs (52 to 122 atoms): 77 to 242 s each on 16 vCPUs (Intel Xeon).", "r²SCAN+rVV10 single point of a slab in our DFT code, 3 runs (52 to 122 atoms): 41 to 204 s each on 16 vCPUs (Intel Xeon)."]}